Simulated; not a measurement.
{"capacitor": "A film of wurtzite AlN (0001), 8 cation planes thick, at the polar bulk's lattice, between Al(111) electrodes, polarised upwards, with one N vacancy in the layer of cation plane 2", "model": "It's a periodic stack at 0 K, which starts as one domain with abrupt, coherent interfaces, though the search may move their outermost anions. One slab of the electrode joins the film's top to the next image's bottom, which shorts the capacitor. The cell's area is 58.3 Å², each plane has 7 of the film's cations, and the electrodes are strained onto it. Unless a change is named, the film starts stoichiometric, in whole bilayers. Polarisation is counted from the flat, layered form's, so it points to the metal-polar face.", "method": "Plane-wave PAW DFT in VASP 6.6.1 at 520 eV, with 4 irreducible k-points, Gaussian smearing of 0.15 eV and no spin. For each face the learned potential PET-MAD proposed structures, from a basin-hopping search of the registry and the outermost atoms' places, at one orientation of the electrode. Where it found several low ones, they were ranked by three DFT steps each, in a film of 6 cation planes whose middle was held as in the bulk. The whole stack's atoms and its third cell vector were then relaxed in r²SCAN+rVV10, with PET-MAD proposing the steps. Every other method is a single point on that structure. In that relaxed stack PET-MAD tried 7 anions to take. After three DFT steps its best starts had 0.01 eV and 0.00 eV (from the unrelaxed site) over the one that was relaxed in r²SCAN+rVV10, as a neutral cell. The defect repeats every 58 Å² (1.7×10¹⁴ cm⁻²), with its nearest image 8.2 Å away. A defect can trade electrons with the electrodes, and a charged one is then a sheet of charge, which can cost more than a dilute one would. The N goes to N₂ at 0 K, with no zero-point energy or correction of the molecule's binding. Where atoms took each other's sites, the defect is given where it ended. The emptied site is carried with the cation planes beside it. The bands' shifts are those of the electrostatic potential at the cations. A barrier is the distance from the Fermi level to the film's band edge, extrapolated to its outermost cations along the straight line of the electrostatic potential at its middle's atoms, whose slope is the field. In a polar (001) fluorite that line is fitted with a tail from each face, which falls to 31% a plane, so its field is the one that the middle would have without the faces' distortions. r²SCAN+rVV10's edges are those of a crystal that repeats the film's middle, on a Γ-centred mesh and without spin–orbit coupling. A layer's offset is null where it lacks a fifth or more of the bulk's anions.", "known_errors": "These energies have no measured values to be checked against. Faces of nearly the same energy can have very different barriers, and the search can miss a lower one. Between HfO₂, Hf₀.₅Zr₀.₅O₂ and ZrO₂ on one electrode, beyond the usual shift between those films, 30% of the barriers differed by over 0.25 eV (14% of their mean), and the worst by 2.5 eV, which can reverse the change on switching. So such a difference may come from the face that was found, and not from the film or electrode.", "numerical_checks": "The relaxation took 6 DFT points, and left a largest force of 0.013 eV/Å. A single point with spin ended with no moment over 0.05 µB.", "doubts": ["Some of these results are doubtful; see the notes after them."], "the_film's_bulk": {"lattice": "stress-free", "atoms_in_its_cell": 4, "that_cell's_r²SCAN+rVV10_edges_A": [3.101, 3.101, 4.968], "angles_deg": [90.0, 90.0, 120.0], "gaps_eV": {"r²SCAN+rVV10": 4.93, "PBEsol": 4.22, "LDA": 4.32, "RPBE": 4.34, "TASK": 6.01, "HSE06": 5.67}, "the_polar_phase's_r²SCAN+rVV10_polarisation_across_the_film_uC_per_cm2": 135.2, "its_PBEsol_optical_permittivity": 4.7}, "the_electrodes": {"crystal": "fcc Al", "face": "Al(111)", "r²SCAN+rVV10_bulk_a_b_c_A": [3.984, 3.984, 3.984], "principal_strains_to_fit_the_film_percent": [-2.9, -2.9], "atomic_planes": 5, "atoms_in_its_first_plane": {"Al": 9}}, "energy_to_make_it_eV": {"r²SCAN+rVV10": 5.68, "PBEsol": 4.97, "LDA": 5.49, "RPBE": 4.44, "the_methods_agree_in_sign": "yes", "PBEsol_on_a_finer_k-mesh": 4.95}, "without_the_defect": {"outcome": "It stays polar, with 100% of the bulk's polarisation across its middle.", "r²SCAN+rVV10_barriers_at_the_bottom_and_top_eV": {"for_electrons": [2.25, 2.35], "for_holes": [2.68, 2.58]}, "r²SCAN+rVV10_upward_field_MV_per_cm": 0.5}, "r²SCAN+rVV10_surroundings": {"the_emptied_site": {"height_above_the_bottom_cation_plane_A": 1.94, "its_nearest_atoms_before_A": "Al 1.88; Al 1.88; Al 1.88; Al 1.89; N 2.99", "and_after_A": "Al 1.89; Al 1.90; Al 1.91; Al 1.99; N 2.91"}, "electrons_that_the_electrode's_own_atoms_gain_at_the_bottom_and_top_by_Bader": [0.46, -0.02], "cation_planes_from_the_bottom": {"height_A": [0.0, 2.5, 4.99, 7.48, 9.97, 12.46, 14.95, 17.48], "cations'_offset_above_their_layer's_anions_A": [0.51, 0.58, 0.6, 0.6, 0.6, 0.6, 0.6, 0.64], "that_offset_in_the_bulk_A": [0.59, 0.59, 0.59, 0.59, 0.59, 0.59, 0.59, 0.59], "states_at_the_Fermi_level_per_eV_and_cation": [0.0042, 0.0012, 9.5e-05, 1.3e-05, 3.9e-05, 0.00033, 0.0041, 0.033], "cations'_mean_Bader_charge_e": [2.37, 2.19, 2.4, 2.4, 2.4, 2.4, 2.4, 2.11], "that_offset_without_the_defect_A": [0.58, 0.59, 0.59, 0.59, 0.59, 0.59, 0.59, 0.62], "the_defect's_shift_of_the_bands_against_the_Fermi_level_eV": [-0.51, -0.97, -0.71, -0.56, -0.42, -0.29, -0.15, -0.04]}}, "r²SCAN+rVV10_structure": {"formula": "N55Al101", "cell_A": [[-1.55, 8.056, 0.0], [-7.752, 2.685, 0.0], [-1.105, -1.071, 33.061]], "only_these_atoms_are_printed": "those within 4.5 Å of the defect", "the_emptied_site_x_y_z_A": [-1.56, 2.75, 1.94], "atoms_x_y_z_A": "N -6.21 9.01 -0.56; N -6.19 3.64 -0.54; N -7.76 6.34 -0.54; N -1.57 6.32 -0.54; N -1.57 0.97 -0.51; N -3.11 3.64 -0.35; Al -1.54 2.76 -0.05; Al -7.76 2.75 -0.04; Al -6.21 5.43 -0.01; Al -7.76 8.14 -0.01; Al -4.67 8.11 -0.01; Al -4.67 2.73 0.06; Al -3.12 5.45 0.06; N -0.02 0.08 1.90; N -6.23 5.44 1.91; N -7.78 8.12 1.91; N -4.67 8.13 1.91; N -4.68 2.73 1.96; N -3.12 5.45 1.96; Al -1.57 0.93 2.49; Al -3.15 3.66 2.49; Al -7.75 6.35 2.50; Al -6.23 3.65 2.51; Al -1.57 6.34 2.51; Al -6.22 9.00 2.52; N -7.78 6.33 4.38; N -1.57 0.97 4.38; N -3.11 3.64 4.38; N -6.22 3.65 4.40; N -6.23 9.01 4.40; N -1.57 6.34 4.40; Al -4.68 2.75 4.99; Al -1.57 2.75 4.99; Al -3.12 5.44 4.99; Al -6.22 5.43 5.00; Al -7.78 8.12 5.00; Al -0.02 0.07 5.00; Al -4.68 8.12 5.00"}, "notes_on_the_results": {"doubts": ["In this stack, the bottom electrode's planes 1 and 2, counted from the film, rearranged, with atoms up to 1.2 Å (rms) from its crystal's sites.", "In the capacitor that it's compared with, the bottom electrode's planes 1 and 2, counted from the film, rearranged, with atoms up to 1.2 Å (rms) from its crystal's sites."]}, "run_times": ["r²SCAN+rVV10 relaxation of the film's bulk crystal in VASP (4 atoms): 126 s on 32 vCPUs (AMD EPYC).", "r²SCAN+rVV10, PBEsol, LDA, RPBE, TASK band edges of the film's bulk crystal in VASP (4 atoms): 22 s on 32 vCPUs (AMD EPYC).", "HSE06 band edges of the film's bulk crystal in VASP (4 atoms): 49 s on 32 vCPUs (AMD EPYC).", "r²SCAN+rVV10 Berry phases and PBEsol optical permittivity of the film's bulk crystal in VASP (4 atoms): 206 s on 32 vCPUs (Intel Xeon).", "r²SCAN+rVV10 relaxation of an electrode's bulk crystal in VASP (4 atoms): 194 s on 16 vCPUs (AMD EPYC).", "r²SCAN+rVV10 relaxation and single points of a molecule in VASP (2 atoms): 178 s on 16 vCPUs (AMD EPYC).", "search for an interface's structure with the learned potential PET-MAD, 2 runs (101 atoms): 590 to 599 s each on 32 vCPUs (AMD EPYC).", "first relaxation of a capacitor with the learned potential PET-MAD, 4 runs (129 to 157 atoms): 15 to 18 s each on 8 vCPUs (AMD EPYC).", "r²SCAN+rVV10 relaxation of a capacitor in VASP, with steps from PET-MAD, 7 runs (129 to 157 atoms): 1,220 to 2,738 s each on 32 vCPUs (AMD EPYC, Intel Xeon).", "search for a defect's site with the learned potential PET-MAD (157 atoms): 79 s on 32 vCPUs (AMD EPYC).", "r²SCAN+rVV10 single point of a capacitor in VASP, with Bader charges by critic2, 2 runs (156 to 157 atoms): 591 to 1,273 s each on 32 vCPUs (AMD EPYC, Intel Xeon).", "PBEsol, LDA, RPBE single points of a capacitor in VASP, 2 runs (156 to 157 atoms): 533 to 715 s each on 32 vCPUs (AMD EPYC, Intel Xeon).", "PBEsol single point of a capacitor in VASP, 2 runs (156 to 157 atoms): 413 to 482 s each on 32 vCPUs (AMD EPYC).", "r²SCAN+rVV10 single point of a capacitor with spin in VASP, 2 runs (156 to 157 atoms): 1,172 to 1,411 s each on 32 vCPUs (AMD EPYC).", "TASK single point of a capacitor in VASP (157 atoms): 613 s on 32 vCPUs (AMD EPYC).", "r²SCAN+rVV10 band edges and Berry phase of a crystal that repeats the film's middle in VASP (4 atoms): 48 s on 32 vCPUs (AMD EPYC)."]}